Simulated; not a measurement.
{"series": "Paramagnetic Hg on a cation's site, where that cation's formal charge and the defect's charge add to +5, with S = 1/2", "what_changes": "the host or the site, and with them perhaps the atom that holds the spin", "about": "These values are gathered from the members' own records, and the series may have further members that aren't given here. A pair of members is compared in the methods that have both. The methods disagree on it if two put it in opposite orders, each by more than any stated margin, and it's otherwise too close to tell if one is within that margin. Signs are counted likewise. A percentage is null where the mean size is within the margin. Agreement between methods doesn't show that they're right.", "quantities": [{"quantity": "the isotropic hyperfine coupling of ¹⁹⁹Hg, in MHz", "methods_and_checks": ["These are calculated by DFT in VASP, in HSE06, a dielectric-dependent PBE0, r²SCAN and PBEsol, all at HSE06's static structure, with no spin–orbit coupling. Even in the hybrids, a small isotropic part can be off by tens of per cent or more for that reason, as each record's tests on radicals show. Each cell has one k-point. For the same spin density a coupling goes as 1/S. Against measured couplings, HSE06's median error in size was 7% for nuclei other than transition-metal guests' own, which passed our check, and 39% for those, which missed it: d³ and d⁵ ions were too small, and the d⁷ and d⁸ ions of Co, Ni and Cu too large."], "members": [{"member": "Hg_Al(+2) in α-Al₂O₃", "note": "The a of Hg is rough here, as it leaves out the core's polarisation. VASP's term for that is 31% of it in HSE06, 28% of it in DD-PBE0, 43% of it in r²SCAN and 75% of it in PBEsol.", "HSE06": -1263.0}, {"member": "Hg_Ge(+1) in rutile GeO₂", "note": "The a of Hg is rough here, as it leaves out the core's polarisation. VASP's term for that is 48% of it in HSE06, 49% of it in DD-PBE0, 71% of it in r²SCAN and 159% of it in PBEsol.", "HSE06": -1054.0}, {"member": "Hg_Sn(+1) in rutile SnO₂", "note": "The a of Hg is rough here, as it leaves out the core's polarisation. VASP's term for that is 33% of it in HSE06, 34% of it in DD-PBE0, 47% of it in r²SCAN and 88% of it in PBEsol.", "HSE06": -1135.0}]}, {"quantity": "the net spin in the space that is nearer to the guest than to any other atom, in electrons", "methods_and_checks": ["These are calculated by DFT in VASP, in HSE06, a dielectric-dependent PBE0, r²SCAN and PBEsol, all at HSE06's static structure, with no spin–orbit coupling. Even in the hybrids, a small isotropic part can be off by tens of per cent or more for that reason, as each record's tests on radicals show. Each cell has one k-point. For the same spin density a coupling goes as 1/S. Against measured couplings, HSE06's median error in size was 7% for nuclei other than transition-metal guests' own, which passed our check, and 39% for those, which missed it: d³ and d⁵ ions were too small, and the d⁷ and d⁸ ions of Co, Ni and Cu too large."], "members": [{"member": "Hg_Al(+2) in α-Al₂O₃", "HSE06": 0.167, "DD-PBE0": 0.164, "r²SCAN": 0.179, "PBEsol": 0.178}, {"member": "Hg_Ge(+1) in rutile GeO₂", "HSE06": 0.234, "DD-PBE0": 0.235, "r²SCAN": 0.244, "PBEsol": 0.237}, {"member": "Hg_Sn(+1) in rutile SnO₂", "HSE06": 0.159, "DD-PBE0": 0.16, "r²SCAN": 0.17, "PBEsol": 0.171}], "agreement": {"margin": 0.02, "all methods": {"on_each_member's_sign": {"agree": 3, "disagree": 0}, "on_each_pair's_order": {"agree": 2, "disagree": 0, "too_close_to_tell": 1}}, "DD-PBE0 against HSE06": {"on_each_member's_sign": {"agree": 3, "disagree": 0}, "on_each_pair's_order": {"agree": 2, "disagree": 0, "too_close_to_tell": 1}, "mean_difference": -0.000333, "mean_absolute_difference_as_percent_of_the_mean_size": 0.9, "mean_absolute_difference_in_changes_between_members_as_percent_of_their_mean_size": 5.3}, "r²SCAN against HSE06": {"on_each_member's_sign": {"agree": 3, "disagree": 0}, "on_each_pair's_order": {"agree": 2, "disagree": 0, "too_close_to_tell": 1}, "mean_difference": 0.011, "mean_absolute_difference_as_percent_of_the_mean_size": 5.9, "mean_absolute_difference_in_changes_between_members_as_percent_of_their_mean_size": 2.7}, "PBEsol against HSE06": {"on_each_member's_sign": {"agree": 3, "disagree": 0}, "on_each_pair's_order": {"agree": 2, "disagree": 0, "too_close_to_tell": 1}, "mean_difference": 0.00867, "mean_absolute_difference_as_percent_of_the_mean_size": 4.6, "mean_absolute_difference_in_changes_between_members_as_percent_of_their_mean_size": 12.0}}}]}